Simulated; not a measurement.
{"formula": "Mn2Cu3Sb4", "space_group": "P6_3/mmc", "property": "magnetic ground state among collinear orders", "method": {"name": "r²SCAN", "program": "dft", "known_error": "On metals of V to Ni other than oxides and halides in our tests, it told rightly whether a magnet has a net moment or is an antiferromagnet in 82 of 96, made strong magnets' net moments 14% too large on average, and gave moments to 13 of 22 that have no magnetic order. Its competing phases and elements may have used any of our builds. Put on one zero, their energies agreed within 0.13 meV per atom in nine of ten, but about one magnetic run in fifty ended in another state."}, "notes": ["The moments are spins alone, and a site's is that within a sphere whose radius is about 0.4 of its atom's shortest bond.", "A label such as Mn1 counts that element's sites, in the structure's order.", "The values with spin–orbit coupling rest on a further run, with no atom moved and the spins started along c. All the others leave it out.", "The polarisation is averaged over about 0.1 eV.", "Moments that are too large can reverse the polarisation's sign, as they do in iron.", "In our tests r²SCAN made most magnetic metals' net moments too large, a few by over half. A weak moment can be several times too large, and even a large one may not be real."], "caution": "Some of these results are doubtful; see the notes after them.", "structure": {"cell": {"a": 8.548, "c": 5.312}, "sites": [["Mn", "2a", 0, 0, 0], ["Mn", "2c", "1/3", "2/3", 0.25], ["Cu", "6g", 0.5, 0, 0], ["Sb", "2d", "1/3", "2/3", 0.75], ["Sb", "6h", 0.1557, 0.3114, 0.25]], "relaxed_in": "r²SCAN", "starting_structure": "a guess, made by putting other elements into another crystal's structure, and relaxing or resizing it with learned potentials"}, "values": {"magnetic_order": "ferromagnetic", "kind_of_order_is_decided_in_this_method": true, "net_moment_μB_per_formula_unit": 6.06, "magnetisation_T": 0.42, "site_moments_μB": {"Mn1": 3.08, "Mn2": 3.43, "Sb1": -0.06, "Sb2": -0.08}, "spin_polarisation_at_fermi_level_percent": 29, "with_spin_orbit": {"sizes_of_spin_moments_μB": {"Mn": {"from": 3.1, "to": 3.45}}, "net_spin_moment_μB_per_formula_unit": 6.18}, "without_it_on_the_same_k_points": {"sizes_of_spin_moments_μB": {"Mn": {"from": 3.1, "to": 3.45}}, "net_spin_moment_μB_per_formula_unit": 6.17}, "list_of_orders": [{"order": "parallel spins", "energy_meV_per_magnetic_atom": 0}, {"order": "spins opposed in none of the Mn1–Mn1 pairs at 2.66 Å, 1/3 of the Mn1–Mn2 pairs at 5.11 Å and 1/3 of the Mn2–Mn2 pairs at 5.60 Å", "energy_meV_per_magnetic_atom": 88}, {"order": "spins opposed in all of the Mn1–Mn1 pairs at 2.66 Å, half of the Mn1–Mn2 pairs at 5.11 Å and none of the Mn2–Mn2 pairs at 5.60 Å", "energy_meV_per_magnetic_atom": 92}]}, "ground_state": {"method": "r²SCAN", "program": "dft", "energy_above_hull_meV_per_atom": 90}, "notes_on_the_results": {"notes": ["By their coarse meshes of k-points, the list's energies can be several meV off.", "This is the lowest state found from ten collinear starts. The list's distances and energies, per Mn, are from rougher runs with fewer k-points, on the structure relaxed from parallel spins. With the two compared states relaxed and with the full k-points, the best other state (spins opposed in all of the Mn1–Mn1 pairs at 2.66 Å, half of Mn1–Mn2 at 5.11 Å and none of Mn2–Mn2 at 5.60 Å) lies 76 meV per Mn higher. The list leaves out further states, from +102 up."]}}